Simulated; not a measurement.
{"formula": "La3MnAlSe7", "space_group": "P6_3", "property": "effective masses", "method": {"name": "r²SCAN+rVV10 without spin–orbit coupling or phonons, as the bare bands' conductivity masses, averaged over each edge's carriers at 300 K", "program": "The DFT code and BoltzTraP2 26.3.1"}, "notes": ["A carrier's mass is the harmonic mean over directions.", "The distance to the next band is the least at one k-point, among the states within 0.1 eV of the edge.", "Spin–orbit coupling splits a degenerate valence top, and can make the holes' density-of-states mass lighter.", "The moments are held in their order, which a real crystal may have lost at 300 K. Another order, even of nearly the same energy, can halve or double a heavy mass.", "Coordinates of k are in the reciprocal axes of the conventional cell.", "The remaining notes are on the crystal's structure and ground state.", "Without a U, the gap in r²SCAN+rVV10 of a compound with moments on an open d shell can be several times too narrow.", "r²SCAN+rVV10 can choose the wrong magnetic order, or give one to a crystal that really has none."], "caution": "Some of these results are doubtful; see the notes after them.", "values": {"electron_mass_mₑ": 5.4, "electron_masses_by_direction_mₑ": {"in the ab plane": 15, "along c": 2.3}, "electron_density_of_states_mass_mₑ": 7.3, "effective_density_of_conduction_states_at_300_K_per_cm3": 4.9e+20, "conduction_bottom_at": "near k = (0.32, 0.32, 0.5)", "distance_to_the_next_conduction_band_of_its_spin_eV": 0.0, "hole_mass_mₑ": 2.3, "hole_masses_by_direction_mₑ": {"in the ab plane": 2.0, "along c": 3.2}, "hole_density_of_states_mass_mₑ": 4.4, "effective_density_of_valence_states_at_300_K_per_cm3": 2.3e+20, "valence_top_at": "A", "distance_to_the_next_valence_band_of_its_spin_eV": 0.0}, "structure": {"cell": {"a": 10.582, "c": 6.339}, "sites": [["La", "6c", 0.1456, 0.3749, 0], ["Mn", "2a", 0, 0, 0.2841], ["Al", "2b", "1/3", "2/3", 0.4156], ["Se", "2b", "1/3", "2/3", 0.7855], ["Se", "6c", 0.0942, 0.2391, 0.5428], ["Se", "6c", 0.0949, 0.5755, 0.2724]], "relaxed_in": "r²SCAN+rVV10", "starting_structure": "a guess, made by putting other elements into another crystal's structure, and relaxing or resizing it with learned potentials"}, "ground_state": {"method": "r²SCAN+rVV10", "program": "dft", "energy_above_hull_meV_per_atom": 0, "magnetic_order": "antiferromagnetic"}, "notes_on_the_results": {"notes": ["Two bands of one spin meet at the valence top, to within 5 meV."], "on_the_method": {"known_error": "We have no test on magnets or on bands as narrow as its electrons', whose masses depend strongly on the functional, and whose real carriers often hop as small polarons."}}, "run_times": {"this_property": ["r²SCAN+rVV10 single point with band energies, 6 runs (24 atoms, 96 k-points, spin-polarised): from 30 s (bands at 2 k-points) to 9.0 min (bands at 320 k-points) on 16 vCPUs (AMD EPYC), summing to 30 min.", "BoltzTraP2, band interpolation and Boltzmann transport (24 atoms, 20 bands, 424 irreducible k-points): 9 s on 4 vCPUs (AMD EPYC).", "Together these used 7.9 vCPU-hours."]}}